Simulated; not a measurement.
{"formula": "Zr2AtBr5", "space_group": "Amm2", "property": "effective masses", "method": {"name": "r²SCAN+rVV10 without spin–orbit coupling or phonons, as the bare bands' conductivity masses, averaged over each edge's carriers at 300 K", "program": "The DFT code and BoltzTraP2 26.3.1"}, "notes": ["A carrier's mass is the harmonic mean over directions.", "The distance to the next band is the least at one k-point, among the states within 0.1 eV of the edge.", "Spin–orbit coupling on its heavy atoms can change the masses markedly.", "Coordinates of k are in the reciprocal axes of the conventional cell.", "The remaining notes are on the crystal's structure and ground state.", "Nearly all the compounds of At from which the hull is built are copies of like elements' compounds, so a missing competing phase is likelier than usual.", "Spin–orbit coupling, left out unless a result names it, is strong in At. In our r²SCAN tests it raised four astatides' formation energies by 0.2 eV per At atom, lowered KAtF₄'s by as much, and narrowed the astatides' gaps by up to 0.9 eV."], "caution": "Some of these results are doubtful; see the notes after them.", "values": {"electron_mass_mₑ": 1.5, "electron_masses_by_direction_mₑ": {"along c": 0.99, "along b": 1.5, "along a": 3.3}, "electron_density_of_states_mass_mₑ": 2.6, "effective_density_of_conduction_states_at_300_K_per_cm3": 1.1e+20, "conduction_bottom_at": "zone-boundary point k = (0, 0.5, 0.5)", "distance_to_the_next_conduction_band_eV": 0.21, "hole_mass_mₑ": 0.27, "hole_masses_by_direction_mₑ": {"along a": 0.092, "along c": 4.6, "along b": 34}, "hole_density_of_states_mass_mₑ": 2.2, "effective_density_of_valence_states_at_300_K_per_cm3": 8.1e+19, "valence_top_at": "zone-boundary point k = (0.5, 0.5, 0.5)", "distance_to_the_next_valence_band_eV": 2.38}, "structure": {"cell": {"a": 6.309, "b": 11.714, "c": 7.123}, "sites": [["Zr", "4c", 0.2629, 0, 0], ["At", "2a", 0, 0, 0.3512], ["Br", "2b", 0.5, 0, 0.6854], ["Br", "4d", 0, 0.1585, 0.8453], ["Br", "4e", 0.5, 0.168, 0.1443]], "relaxed_in": "r²SCAN+rVV10", "starting_structure": "a guess, made by putting other elements into another crystal's structure, with its cell estimated from like compounds, by learned potentials and a fit to DFT's volumes"}, "ground_state": {"method": "r²SCAN+rVV10", "program": "dft", "energy_above_hull_meV_per_atom": 7, "magnetic_order": "none"}, "notes_on_the_results": {"notes": ["The gap of these bands, 0.24 eV, is well under HSE06's with spin–orbit coupling, 0.79, so a light band's mass is probably too light.", "The remaining notes are on the crystal's structure and ground state.", "In r²SCAN+rVV10, a gap as narrow as this crystal's is often half the real one, or less."], "on_the_method": {"known_error": "These bands' gap is far from HSE06's, which our tests don't cover, and a light band's mass can then be off by a factor of two or more."}}, "run_times": {"this_property": ["r²SCAN+rVV10 single point with band energies (8 atoms, 96 k-points, bands at 45 k-points): 22 s on 4 vCPUs (AMD EPYC).", "r²SCAN+rVV10 single point with band energies, 5 runs (8 atoms, 96 k-points): from 20 s (bands at 250 k-points) to 36 s (bands at 320 k-points) on 16 vCPUs, summing to 2.5 min.", "BoltzTraP2, band interpolation and Boltzmann transport (8 atoms, 5 bands, 757 irreducible k-points): 17 s on 4 vCPUs (Intel Xeon).", "Together these used 42 vCPU-minutes."]}}